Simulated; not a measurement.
{"formula": "Y2Ir3Si5", "space_group": "Ibam", "property": "Bader charges", "method": {"name": "r²SCAN, with Bader's analysis of the density", "program": "our DFT code", "known_error": "In our tests on over 100 crystals, our DFT code's and VASP's mean charges of an element differed by 0.01 e in the median, and by about 0.3 e at most, in perchlorates, where our DFT code's match a calculation with all the electrons."}, "notes": ["Sites are numbered by element in the order of the structure's list, and are given only where an element's atoms differ by 0.05 e or more.", "A Bader charge is not an oxidation state: in a salt it's usually smaller, and in an alloy it also counts how the atoms share the space.", "Our own script averages the atoms' charges, and gives any maximum of the density on a bond between two like atoms of a non-metal or metalloid to those atoms.", "Electrons between the atoms, as in an electride, count as an atom's unless the density has a maximum there.", "The values leave out spin–orbit coupling."], "values": {"mean_charges_e": {"Y": 1.77, "Ir": -2.12, "Si": 0.56}, "charges_of_unlike_sites_e": {"Ir1": -1.64, "Ir2": -2.36, "Si1": 0.82, "Si2": 0.5, "Si3": 0.5}, "mean_basin_volumes_Å3": {"Y": 14.3, "Ir": 24.0, "Si": 12.9}}, "structure": {"cell": {"a": 9.944, "b": 11.415, "c": 5.815}, "sites": [["Y", "8j", 0.2292, 0.3695, 0], ["Ir", "4a", 0, 0, 0.25], ["Ir", "8j", 0.1146, 0.6395, 0], ["Si", "4b", 0.5, 0, 0.25], ["Si", "8g", 0, 0.2268, 0.25], ["Si", "8j", 0.1548, 0.1061, 0]], "relaxed_in": "r²SCAN", "starting_structure": "a guess, made by putting other elements into another crystal's structure, and relaxing or resizing it with learned potentials"}, "ground_state": {"method": "r²SCAN", "program": "our DFT code", "energy_above_hull_meV_per_atom": 0, "magnetic_order": "none"}, "notes_on_the_results": {"notes": ["The remaining notes are on the crystal's structure and ground state.", "The crystal's relaxation began in space group C2/c with 20 atoms in the primitive cell, and ended within 0.03 Å of the higher symmetry of space group Ibam."]}, "run_times": {"this_property": ["Our DFT code, r²SCAN single point with Bader charges (20 atoms, 288 k-points): 34 s on 16 vCPUs (AMD EPYC)."]}}